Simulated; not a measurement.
{"formula": "Li(NH3)2NH2", "space_group": "C222_1", "property": "Bader charges", "method": {"name": "r²SCAN+rVV10, with Bader's analysis of the density", "program": "our DFT code", "known_error": "In our tests on over 100 crystals, our DFT code's and VASP's mean charges of an element differed by 0.01 e in the median, and by about 0.3 e at most, in perchlorates, where our DFT code's match a calculation with all the electrons."}, "notes": ["Sites are numbered by element in the order of the structure's list, and are given only where an element's atoms differ by 0.05 e or more.", "A Bader charge is not an oxidation state: in a salt it's usually smaller, and in an alloy it also counts how the atoms share the space.", "Our own script averages the atoms' charges, and gives any maximum of the density on a bond between two like atoms of a non-metal or metalloid to those atoms.", "The remaining notes are on the crystal's structure and ground state.", "The gap in r²SCAN+rVV10 is typically 20 to 30% too narrow, by our tests."], "caution": "The crystal's structure or ground state is in some doubt; see the notes after the results.", "values": {"mean_charges_e": {"Li": 0.89, "N": -1.26, "H": 0.36}, "charges_of_unlike_sites_e": {"N1": -1.38, "N2": -1.2, "H1": 0.38, "H2": 0.4, "H3": 0.28, "H4": 0.38}, "mean_basin_volumes_Å3": {"Li": 3.3, "N": 18.0, "H": 3.8}}, "structure": {"cell": {"a": 5.21, "b": 13.807, "c": 4.854}, "sites": [["Li", "4b", 0, 0.0858, 0.25], ["N", "4a", 0.7826, 0, 0], ["N", "8c", 0.2565, 0.1649, -0.0122], ["H", "8c", 0.0674, 0.3642, 0.5288], ["H", "8c", 0.2034, 0.1326, 0.8069], ["H", "8c", 0.1586, 0.5119, 0.8409], ["H", "8c", 0.2086, 0.2646, 0.4388]], "relaxed_in": "r²SCAN+rVV10", "starting_structure": "a guess, made by putting other elements into another crystal's structure, and relaxing or resizing it with learned potentials"}, "ground_state": {"method": "r²SCAN+rVV10", "program": "our DFT code", "energy_above_hull_meV_per_atom": 20, "magnetic_order": "none"}, "notes_on_the_results": {"notes": ["The remaining notes are on the crystal's structure and ground state.", "The crystal's relaxation moved far from the starting structure."]}, "run_times": {"this_property": ["Our DFT code, r²SCAN+rVV10 single point with Bader charges (24 atoms, 216 k-points): 5 s on 16 vCPUs (AMD EPYC)."]}}